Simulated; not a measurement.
{"material": "P6₃/mmc Er(0001) on Ia-3 Gd₂O₃(110)", "family": "metals on semiconductors and insulators", "design": {"substrate": "Gd2O3", "film": "Er", "fit": 1}, "method": "One abrupt interface between two stoichiometric slabs in vacuum, at 0 K, with the film strained to the substrate. Indices are on the axes of each space group's standard setting. Each crystal was relaxed beforehand in r²SCAN+rVV10 in VASP. The learned potential PET-MAD ranked its faces and endings, and with D3 chose the arrangement, and but for magnetic metals and some other magnets set the film's thinning and inner displacements and each slab's far face, which DFT holds as they are. r²SCAN+rVV10 in our DFT code (PAW, 480 eV, dipole correction) relaxed up to 6 Å on each side of the interface, and the same atoms of each slab alone, for up to three pairs of endings. The values are those of the pair with the highest work of separation less the cost of its two cuts, which is the potential's less what the bare slabs gain in DFT. Band edges are those of the unstrained bulk crystals in HSE06, plus any spin–orbit shift from r²SCAN in VASP, lined up by the atoms' potentials in each slab's middle, and followed to the interface along any field there.", "check_against_measurements": {"summary": "The barriers were compared with published measurements on 249 pairs, whatever face was measured and with a pair's two barriers related by its measured gap, and were 0.45 eV off for electrons and 0.53 for holes (root mean square), with the largest misses on wide gaps. Their differences between two substrates under one metal beat predicting none, though for electrons only narrowly without the gaps of over 5 eV, but those between two metals on one substrate didn't: they were 0.44 eV off against 0.38, though 70% of those measured at 0.2 eV or more had the right sign. The works were compared with those of 62 pairs, mostly from liquid drops on ceramics or glass and then raised by 28% (the median by which the solid metals' calculated surface energies exceed their liquids' measured surface tensions), and were 0.76 J/m² too high on average, most of all on nitrides, SiC and diamond, and their differences were worse than predicting none (1.04 against 0.54 J/m²). The dipole is unchecked. Where two metals' barriers were calculated to differ by 0.65 eV or more, the measured difference was typically a third of that, so a ranking of metals is the calculation's, and may not hold in real contacts. The 25 electron barriers that were calculated at 0.6 eV or less, with 1.5 eV or more for holes, were 0.5 eV too low on average. About a fifth of the library was added after this comparison: most of its magnets, ordered alloys and semimetals, every crystal of over 24 atoms, and those with Pr, Nd or a noble gas. Eleven electron barriers with those metals, seven of them Cr's, were then 0.77 eV off, or 0.43 without Cr on BN, which was 2.2 eV too low. Three more were stopped unfinished.", "properties": {"electron barrier": {"bar": "missed, with an error in a change of substrate of 0.63 eV, against a bar of 0.40 and 1.31 for predicting no change", "least_change_taken_as_resolved": "0.65 eV"}, "hole barrier": {"bar": "missed, with an error in a change of substrate of 0.80 eV, against a bar of 0.40 and 1.71 for predicting no change", "least_change_taken_as_resolved": "0.8 eV"}}, "failed": {"a barrier's change between two metals on one substrate": "an error of 0.44 eV, against a bar of 0.40 and 0.38 for predicting no change", "work of separation": "an error in a change of 1.04 J/m², against a bar of 0.45 and 0.54 for predicting no change"}}, "known_limit": "Against measurements of liquid metals on crystals with a gap, this method's works of separation did worse than predicting no change. They are those of ideal, clean faces, and can be many times the measured ones, above all on diamond, SiC and nitrides. Where our DFT code holds a lanthanide's 4f shell in the core, it uses pslibrary's PAW files with an added f projector. That projector was set by agreement with VASP, so a repeat in VASP isn't wholly independent.", "warnings": ["The 4f electrons of Gd and Er are held in the core, as for a trivalent atom, by pslibrary's PAW files with an added f projector that was set by agreement with VASP.", "Only those faces of Gd₂O₃ that have small cells were tried, so it may have one of lower energy.", "Nothing tests how far the two crystals would react in time, or whether this interface could be grown. Other faces, endings or oxygen contents can give very different values."], "caution": "Some of these results are doubtful; see the notes after them.", "substrate": {"formula": "Gd2O3", "space_group": "Ia-3", "lattice_lengths_A": [10.717, 10.717, 10.717], "face": "(110)", "cells_in_the_ending": 1, "outer_planes_before_relaxing": "Gd₃O₃, GdO₃ at 0.4 Å, GdO₃ at 1.9 Å, Gd₃O₂ at 2.2 Å", "on_the_relaxed_bare_face": "each element's outermost atom lies at a depth of 0.0 Å for O and 0.0 Å for Gd", "hse06_gap_eV": 5.39, "r2scan_rvv10_gap_without_spin_orbit_coupling_eV": 4.34, "spin_orbit_coupling_included": true, "bare_ionisation_energy_eV": 5.69, "bare_electron_affinity_eV": 0.3}, "film": {"formula": "Er", "space_group": "P6_3/mmc", "lattice_lengths_A": [3.568, 3.568, 5.516], "face": "(0001)", "cells_in_the_ending": 1, "outer_planes_before_relaxing": "Er, Er at 2.8 Å", "note": "The lattice lengths are the unstrained crystal's, and the bare levels the strained film's.", "bare_work_function_eV": 3.43}, "fit": "15 cells of Er(0001) on 2 of Gd₂O₃(110), with [4-510] along [1-1-1], in 162.4 Å² and 275 atoms; the film is strained by +0.1% and −1.9% in the plane and +0.8% along its normal", "values": {"electron_barrier_eV": 0.81, "hole_barrier_eV": 4.58, "work_of_separation_J_per_m2": 1.89, "shortest_distance_across_A": 2.11, "interface_dipole_eV": 2.32}, "standard_errors": {}, "definitions": {"electron_barrier_eV": "The substrate's conduction edge less the Fermi level.", "hole_barrier_eV": "The Fermi level less the substrate's valence edge.", "work_of_separation_J_per_m2": "The energy to part the interface into two relaxed slabs, with the film still strained.", "shortest_distance_across_A": "The shortest distance between an atom of the substrate and one of the film.", "interface_dipole_eV": "How far joining raises the film's levels against the substrate's, from where a common vacuum level puts them."}, "search": ["the learned potential PET-MAD, with D3's dispersion, relaxed 32 placings of 2 pairs of endings, and has a work of separation of 1.79 J/m² for this one", "Gd₂O₃ ends, before relaxing and in one cell of its face, in Gd₃O₃, GdO₃ at 0.4 Å, GdO₃ at 1.9 Å, Gd₃O₂ at 2.2 Å", "Er ends, before relaxing and in one cell of its face, in Er, Er at 2.8 Å", "the potential has no spin, and was given Y in place of Gd and Y in place of Er"], "other_endings": ["in the same DFT with Gd₂O₃ ending in GdO₃, Gd₃O₂ at 0.4 Å, O at 0.6 Å, Gd₃O₃ at 2.1 Å, which ranks 0.09 J/m² behind: electron barrier 0.90 eV, hole barrier 4.49 eV, dipole +2.02 eV and work of separation 1.79 J/m², with a bare ionisation energy of 5.90 eV for Gd₂O₃ and Er–O nearest across (its joined cell's furthest atom, of Er, moved 1.74 Å; less sure, for a field in a slab and a rearranged joined cell)"], "bonding": "shortest distance across 2.11 Å (Er–O, the film's atom first); contacts within 1.17 times their covalent radii and 0.7 Å of both atoms' shortest: Er–O 7.4 per nm² at 2.11–2.26 Å, Er–Gd 3.7 per nm² at 3.28–3.52 Å", "structure": {"cell_A": [[9.281, 0.0, 0.0], [3.094, 17.5, 0.0], [0.0, 0.0, 44.8]], "symbols": "O Gd O O Gd Gd O O Gd O Gd O O O Gd Gd O O O Gd O Gd O O Gd Gd O O Gd O Gd O O O Gd Gd O O O Gd O Gd O O Gd Gd O O Gd O Gd O O O Gd Gd O O O Gd O Gd O O Gd Gd O O Gd O Gd O O O Gd Gd O O O Gd O Gd O O Gd Gd O O Gd O Gd O O O Gd Gd O O O Gd O Gd O O Gd Gd O O Gd O Gd O O O Gd Gd O O O Gd O Gd O O Gd Gd O O Gd O Gd O O O Gd Gd O O O Gd O Gd O O Gd Gd O O Gd O Gd O O O Gd Gd O O O Gd O Gd O O Gd Gd O O Gd O Gd O O O Gd Gd O O O Gd O Gd O O Gd Gd O O Gd O Gd O O O Gd Gd O O O Gd Er Er Er Er Er Er Er Er Er Er Er Er Er Er Er Er Er Er Er Er Er Er Er Er Er Er Er Er Er Er Er Er Er Er Er Er Er Er Er Er Er Er Er Er Er Er Er Er Er Er Er Er Er Er Er Er Er Er Er Er Er Er Er Er Er Er Er Er Er Er Er Er Er Er Er", "substrate_atoms": 200, "positions_from_the_learned_potential_A": [[0.88, 4.3, 6.67], [4.34, 0.21, 6.87], [3.85, 2.33, 6.74], [6.72, 5.98, 6.9], [1.56, 2.26, 7.04], [4.66, 6.6, 7.06], [2.48, 7.08, 6.95], [8.64, 2.02, 7.24], [8.04, 4.23, 7.21], [2.29, 0.02, 7.27], [1.75, 5.41, 8.36], [5.31, 7.93, 8.58], [5.32, 0.85, 8.65], [4.09, 5.29, 8.64], [4.47, 3.04, 8.74], [7.53, 7.35, 8.65], [6.68, 3.42, 8.87], [2.13, 3.16, 8.94], [8.82, 5.47, 8.89], [7.56, 1.28, 8.98], [8.54, 8.64, 10.29], [4.43, 6.73, 10.41], [2.1, 6.54, 10.37], [8.81, 2.34, 10.55], [7.74, 4.38, 10.63], [4.63, 0.0, 10.64], [6.66, 6.42, 10.69], [4.1, 2.22, 10.86], [1.75, 2.04, 10.85], [6.93, 0.08, 10.94], [7.93, 7.52, 12.23], [6.68, 3.27, 12.3], [4.1, 5.64, 12.31], [8.79, 5.32, 12.39], [1.74, 5.74, 12.46], [7.93, 1.37, 12.46], [2.08, 3.5, 12.54], [10.14, 7.94, 12.62], [0.86, 0.82, 12.63], [4.45, 3.42, 12.7], [3.95, 8.74, 14.04], [7.54, 4.51, 14.12], [6.93, 6.8, 14.13], [3.83, 1.87, 14.26], [4.64, 6.56, 14.36], [1.55, 2.19, 14.36], [8.54, 2.5, 14.45], [2.35, 6.32, 14.58], [1.74, 8.61, 14.6], [5.33, 4.38, 14.68], [7.93, 0.96, 16.02], [2.24, 3.55, 16.09], [8.43, 5.19, 16.1], [1.01, 0.88, 16.18], [7.54, 7.38, 16.25], [4.45, 3.01, 16.25], [9.77, 7.81, 16.32], [5.18, 7.49, 16.41], [5.7, 1.11, 16.42], [1.35, 5.61, 16.49], [5.45, 4.3, 17.83], [1.35, 2.32, 17.91], [8.27, 2.14, 17.92], [2.6, 6.7, 18.05], [4.64, 0.0, 18.15], [7.73, 4.38, 18.15], [3.58, 2.05, 18.24], [7.2, 6.61, 18.37], [4.83, 6.43, 18.39], [10.02, 4.45, 18.47], [4.83, 3.14, 19.74], [9.77, 7.66, 19.87], [1.0, 1.23, 19.86], [5.7, 0.94, 19.97], [7.92, 1.35, 19.95], [1.75, 5.75, 19.97], [5.17, 7.9, 20.09], [7.04, 3.54, 20.15], [3.96, 5.18, 20.18], [7.53, 7.81, 20.17], [0.88, 4.38, 21.58], [4.42, 0.13, 21.65], [3.81, 2.38, 21.63], [6.93, 6.29, 21.77], [1.54, 2.18, 21.85], [4.62, 6.55, 21.83], [2.36, 6.89, 21.96], [8.56, 1.95, 22.06], [7.95, 4.26, 22.02], [2.2, 0.01, 22.23], [1.7, 5.35, 23.49], [5.3, 7.81, 23.63], [5.26, 0.86, 23.69], [4.04, 5.27, 23.61], [4.46, 3.08, 23.66], [7.58, 7.45, 23.62], [6.73, 3.41, 23.7], [2.09, 3.1, 23.87], [8.7, 5.48, 23.86], [7.48, 1.17, 23.78], [7.06, 13.05, 6.67], [10.53, 8.96, 6.87], [10.04, 11.08, 6.74], [3.62, 14.73, 6.9], [7.75, 11.01, 7.04], [10.85, 15.35, 7.06], [8.67, 15.83, 6.95], [5.54, 10.77, 7.24], [4.95, 12.98, 7.21], [8.47, 8.77, 7.27], [7.94, 14.16, 8.36], [11.5, 16.68, 8.58], [2.23, 9.6, 8.65], [10.27, 14.04, 8.64], [10.66, 11.79, 8.74], [4.44, 16.1, 8.65], [3.59, 12.17, 8.87], [8.32, 11.91, 8.94], [5.72, 14.22, 8.89], [4.47, 10.03, 8.98], [5.45, 17.39, 10.29], [10.62, 15.48, 10.41], [8.28, 15.29, 10.37], [5.72, 11.09, 10.55], [4.65, 13.13, 10.63], [10.82, 8.75, 10.64], [3.57, 15.17, 10.69], [10.28, 10.97, 10.86], [7.94, 10.79, 10.85], [3.84, 8.83, 10.94], [4.83, 16.27, 12.23], [3.58, 12.02, 12.3], [10.29, 14.39, 12.31], [5.7, 14.07, 12.39], [7.93, 14.49, 12.46], [4.83, 10.12, 12.46], [8.27, 12.25, 12.54], [7.04, 16.69, 12.62], [7.04, 9.57, 12.63], [10.63, 12.17, 12.7], [10.14, 17.49, 14.04], [4.45, 13.26, 14.12], [3.83, 15.55, 14.13], [10.02, 10.62, 14.26], [10.83, 15.31, 14.36], [7.73, 10.94, 14.36], [5.45, 11.25, 14.45], [8.54, 15.07, 14.58], [7.93, 17.36, 14.6], [11.52, 13.13, 14.68], [4.83, 9.71, 16.02], [8.43, 12.3, 16.09], [5.33, 13.94, 16.1], [7.2, 9.63, 16.18], [4.45, 16.13, 16.25], [10.63, 11.76, 16.25], [6.68, 16.56, 16.32], [11.36, 16.24, 16.41], [2.6, 9.86, 16.42], [7.54, 14.36, 16.49], [2.35, 13.05, 17.83], [7.54, 11.07, 17.91], [5.18, 10.89, 17.92], [8.79, 15.45, 18.05], [10.83, 8.75, 18.15], [4.64, 13.13, 18.15], [9.77, 10.8, 18.24], [4.1, 15.36, 18.37], [11.02, 15.18, 18.39], [6.93, 13.2, 18.47], [11.03, 11.9, 19.74], [6.67, 16.41, 19.88], [7.18, 10.02, 19.87], [2.61, 9.71, 19.97], [4.82, 10.13, 19.96], [7.93, 14.51, 19.95], [11.38, 16.61, 20.12], [3.96, 12.33, 20.22], [10.14, 13.93, 20.19], [4.44, 16.54, 20.21], [7.04, 13.12, 21.57], [10.63, 8.87, 21.63], [10.0, 11.15, 21.64], [3.85, 14.99, 21.87], [7.73, 10.93, 21.83], [10.83, 15.29, 21.84], [8.58, 15.65, 21.94], [5.48, 10.73, 22.1], [4.84, 12.99, 22.17], [8.42, 8.79, 22.16], [7.96, 14.07, 23.36], [11.4, 16.55, 23.67], [2.22, 9.59, 23.68], [10.22, 13.98, 23.65], [10.62, 11.78, 23.66], [4.46, 16.16, 23.72], [3.58, 12.13, 23.86], [8.31, 11.83, 23.91], [5.82, 14.33, 24.05], [4.46, 9.89, 23.8], [9.13, 14.35, 38.13], [8.45, 16.27, 35.34], [9.13, 14.35, 32.42], [8.6, 16.31, 29.06], [10.54, 15.35, 25.36], [8.51, 10.85, 38.13], [7.84, 12.77, 35.34], [8.51, 10.85, 32.42], [7.84, 12.73, 29.32], [7.77, 11.09, 25.88], [5.83, 13.18, 38.13], [5.15, 15.11, 35.34], [5.83, 13.19, 32.42], [5.37, 15.1, 29.73], [6.49, 14.54, 26.26], [7.89, 7.35, 38.13], [7.22, 9.27, 35.34], [7.89, 7.35, 32.42], [7.15, 9.36, 29.68], [8.06, 7.82, 27.04], [5.21, 9.68, 38.13], [4.54, 11.61, 35.34], [5.21, 9.69, 32.42], [4.51, 11.72, 29.59], [4.98, 9.63, 27.15], [2.53, 12.01, 38.13], [11.14, 13.94, 35.34], [2.53, 12.02, 32.42], [11.27, 14.06, 29.14], [3.83, 12.57, 26.03], [7.27, 3.85, 38.13], [6.6, 5.77, 35.34], [7.28, 3.85, 32.42], [6.49, 5.75, 29.17], [7.7, 4.36, 25.49], [4.59, 6.18, 38.13], [3.92, 8.11, 35.34], [4.59, 6.19, 32.42], [3.77, 7.94, 29.47], [4.65, 6.51, 25.35], [1.91, 8.51, 38.13], [10.52, 10.44, 35.34], [1.91, 8.52, 32.42], [10.57, 10.44, 28.95], [1.76, 8.88, 25.72], [6.66, 0.35, 38.13], [5.98, 2.27, 35.34], [6.66, 0.35, 32.42], [6.06, 2.29, 29.83], [7.57, 1.17, 27.19], [3.97, 2.68, 38.13], [3.3, 4.61, 35.34], [3.98, 2.69, 32.42], [3.27, 4.59, 29.83], [4.62, 3.35, 27.21], [1.29, 5.01, 38.13], [9.9, 6.94, 35.34], [1.29, 5.02, 32.42], [9.8, 7.04, 29.75], [1.77, 5.73, 27.15], [6.45, 16.68, 38.13], [2.68, 1.11, 35.34], [6.45, 16.69, 32.42], [2.8, 1.12, 29.21], [4.54, 0.21, 25.72], [0.67, 1.51, 38.13], [9.28, 3.44, 35.34], [0.68, 1.52, 32.42], [9.29, 3.49, 29.17], [1.53, 2.31, 25.83], [3.15, 15.51, 38.13], [11.75, 17.44, 35.34], [3.15, 15.52, 32.42], [11.9, 17.49, 29.84], [4.07, 16.44, 27.16]], "relaxed_positions_A": [[0.88, 4.3, 6.67], [4.34, 0.21, 6.87], [3.85, 2.33, 6.74], [6.72, 5.98, 6.9], [1.56, 2.26, 7.04], [4.66, 6.6, 7.06], [2.48, 7.08, 6.95], [8.64, 2.02, 7.24], [8.04, 4.23, 7.21], [2.29, 0.02, 7.27], [1.75, 5.41, 8.36], [5.31, 7.93, 8.58], [5.32, 0.85, 8.65], [4.09, 5.29, 8.64], [4.47, 3.04, 8.74], [7.53, 7.35, 8.65], [6.68, 3.42, 8.87], [2.13, 3.16, 8.94], [8.82, 5.47, 8.89], [7.56, 1.28, 8.98], [8.54, 8.64, 10.29], [4.43, 6.73, 10.41], [2.1, 6.54, 10.37], [8.81, 2.34, 10.55], [7.74, 4.38, 10.63], [4.63, 0.0, 10.64], [6.66, 6.42, 10.69], [4.1, 2.22, 10.86], [1.75, 2.04, 10.85], [6.93, 0.08, 10.94], [7.93, 7.52, 12.23], [6.68, 3.27, 12.3], [4.1, 5.64, 12.31], [8.79, 5.32, 12.39], [1.74, 5.74, 12.46], [7.93, 1.37, 12.46], [2.08, 3.5, 12.54], [10.14, 7.94, 12.62], [0.86, 0.82, 12.63], [4.45, 3.42, 12.7], [3.95, 8.74, 14.04], [7.54, 4.51, 14.12], [6.93, 6.8, 14.13], [3.83, 1.87, 14.26], [4.64, 6.56, 14.36], [1.55, 2.19, 14.36], [8.54, 2.5, 14.45], [2.35, 6.32, 14.58], [1.74, 8.61, 14.6], [5.33, 4.38, 14.68], [7.93, 0.96, 16.02], [2.24, 3.55, 16.09], [8.43, 5.19, 16.1], [1.01, 0.88, 16.18], [7.54, 7.38, 16.25], [4.45, 3.01, 16.25], [9.77, 7.81, 16.32], [5.18, 7.49, 16.41], [5.7, 1.11, 16.42], [1.35, 5.61, 16.49], [5.45, 4.3, 17.83], [1.35, 2.32, 17.91], [8.27, 2.14, 17.92], [2.6, 6.7, 18.05], [4.64, 0.0, 18.15], [7.73, 4.38, 18.15], [3.58, 2.05, 18.24], [7.2, 6.61, 18.37], [4.83, 6.43, 18.39], [10.02, 4.45, 18.47], [4.83, 3.13, 19.81], [9.79, 7.67, 19.89], [1.01, 1.24, 19.88], [5.69, 0.93, 19.98], [7.92, 1.35, 20.03], [1.75, 5.75, 20.05], [5.19, 7.9, 20.1], [7.04, 3.54, 20.17], [3.95, 5.19, 20.2], [7.55, 7.82, 20.25], [0.88, 4.39, 21.65], [4.43, 0.15, 21.75], [3.82, 2.41, 21.71], [6.96, 6.3, 21.82], [1.54, 2.19, 21.96], [4.63, 6.55, 21.93], [2.35, 6.88, 22.01], [8.54, 1.92, 22.13], [7.93, 4.24, 22.12], [2.21, -0.01, 22.27], [1.69, 5.36, 23.63], [5.34, 7.76, 23.75], [5.18, 0.84, 23.81], [4.03, 5.31, 23.72], [4.47, 3.11, 23.82], [7.61, 7.43, 23.75], [6.73, 3.41, 23.79], [2.05, 3.1, 23.97], [8.67, 5.43, 23.99], [7.44, 1.14, 23.91], [7.06, 13.05, 6.67], [10.53, 8.96, 6.87], [10.04, 11.08, 6.74], [3.62, 14.73, 6.9], [7.75, 11.01, 7.04], [10.85, 15.35, 7.06], [8.67, 15.83, 6.95], [5.54, 10.77, 7.24], [4.95, 12.98, 7.21], [8.47, 8.77, 7.27], [7.94, 14.16, 8.36], [11.5, 16.68, 8.58], [2.23, 9.6, 8.65], [10.27, 14.04, 8.64], [10.66, 11.79, 8.74], [4.44, 16.1, 8.65], [3.59, 12.17, 8.87], [8.32, 11.91, 8.94], [5.72, 14.22, 8.89], [4.47, 10.03, 8.98], [5.45, 17.39, 10.29], [10.62, 15.48, 10.41], [8.28, 15.29, 10.37], [5.72, 11.09, 10.55], [4.65, 13.13, 10.63], [10.82, 8.75, 10.64], [3.57, 15.17, 10.69], [10.28, 10.97, 10.86], [7.94, 10.79, 10.85], [3.84, 8.83, 10.94], [4.83, 16.27, 12.23], [3.58, 12.02, 12.3], [10.29, 14.39, 12.31], [5.7, 14.07, 12.39], [7.93, 14.49, 12.46], [4.83, 10.12, 12.46], [8.27, 12.25, 12.54], [7.04, 16.69, 12.62], [7.04, 9.57, 12.63], [10.63, 12.17, 12.7], [10.14, 17.49, 14.04], [4.45, 13.26, 14.12], [3.83, 15.55, 14.13], [10.02, 10.62, 14.26], [10.83, 15.31, 14.36], [7.73, 10.94, 14.36], [5.45, 11.25, 14.45], [8.54, 15.07, 14.58], [7.93, 17.36, 14.6], [11.52, 13.13, 14.68], [4.83, 9.71, 16.02], [8.43, 12.3, 16.09], [5.33, 13.94, 16.1], [7.2, 9.63, 16.18], [4.45, 16.13, 16.25], [10.63, 11.76, 16.25], [6.68, 16.56, 16.32], [11.36, 16.24, 16.41], [2.6, 9.86, 16.42], [7.54, 14.36, 16.49], [2.35, 13.05, 17.83], [7.54, 11.07, 17.91], [5.18, 10.89, 17.92], [8.79, 15.45, 18.05], [10.83, 8.75, 18.15], [4.64, 13.13, 18.15], [9.77, 10.8, 18.24], [4.1, 15.36, 18.37], [11.02, 15.18, 18.39], [6.93, 13.2, 18.47], [11.04, 11.89, 19.81], [6.67, 16.4, 19.89], [7.2, 10.05, 19.91], [2.61, 9.71, 19.99], [4.84, 10.14, 20.04], [7.93, 14.51, 20.02], [11.38, 16.6, 20.13], [3.97, 12.35, 20.25], [10.12, 13.92, 20.2], [4.45, 16.54, 20.29], [7.04, 13.14, 21.66], [10.67, 8.88, 21.75], [10.05, 11.19, 21.76], [3.86, 15.0, 21.92], [7.75, 10.93, 21.97], [10.83, 15.28, 21.93], [8.57, 15.64, 21.97], [5.47, 10.73, 22.16], [4.85, 13.0, 22.3], [8.44, 8.77, 22.22], [7.96, 14.1, 23.49], [11.39, 16.51, 23.76], [2.24, 9.59, 23.83], [10.23, 14.01, 23.77], [10.63, 11.77, 23.84], [4.42, 16.18, 23.83], [3.6, 12.16, 24.0], [8.32, 11.86, 24.03], [5.79, 14.33, 24.18], [4.51, 9.87, 23.94], [9.1, 14.37, 37.91], [8.42, 16.3, 35.11], [9.1, 14.38, 32.2], [8.61, 16.36, 29.04], [10.55, 15.39, 25.48], [8.48, 10.87, 37.91], [7.8, 12.8, 35.11], [8.48, 10.88, 32.2], [7.78, 12.78, 29.28], [7.8, 11.2, 25.97], [5.8, 13.21, 37.91], [5.12, 15.14, 35.11], [5.8, 13.22, 32.2], [5.37, 15.11, 29.6], [6.49, 14.61, 26.31], [7.86, 7.37, 37.91], [7.18, 9.3, 35.11], [7.86, 7.38, 32.2], [7.15, 9.36, 29.61], [8.13, 7.9, 27.05], [5.18, 9.71, 37.91], [4.5, 11.64, 35.11], [5.18, 9.72, 32.2], [4.48, 11.7, 29.55], [5.07, 9.66, 27.16], [2.5, 12.04, 37.91], [11.1, 13.97, 35.11], [2.5, 12.05, 32.2], [11.29, 14.09, 29.05], [3.89, 12.66, 26.09], [7.24, 3.87, 37.91], [6.56, 5.8, 35.11], [7.24, 3.88, 32.2], [6.49, 5.78, 29.0], [7.65, 4.33, 25.59], [4.56, 6.21, 37.91], [3.88, 8.14, 35.11], [4.56, 6.22, 32.2], [3.74, 7.9, 29.29], [4.64, 6.51, 25.47], [1.88, 8.54, 37.91], [10.48, 10.47, 35.11], [1.88, 8.55, 32.2], [10.47, 10.47, 28.93], [1.87, 8.89, 25.84], [6.62, 0.37, 37.91], [5.94, 2.3, 35.11], [6.62, 0.38, 32.2], [6.05, 2.3, 29.74], [7.54, 1.22, 27.19], [3.94, 2.71, 37.91], [3.26, 4.64, 35.11], [3.94, 2.72, 32.2], [3.24, 4.62, 29.74], [4.54, 3.33, 27.24], [1.26, 5.04, 37.91], [9.86, 6.97, 35.11], [1.26, 5.05, 32.2], [9.8, 7.04, 29.67], [1.69, 5.69, 27.13], [6.42, 16.71, 37.91], [2.64, 1.14, 35.11], [6.42, 16.72, 32.2], [2.79, 1.16, 29.18], [4.51, 0.24, 25.8], [0.64, 1.54, 37.91], [9.24, 3.47, 35.11], [0.64, 1.55, 32.2], [9.26, 3.5, 29.09], [1.53, 2.36, 25.89], [3.12, 15.54, 37.91], [11.72, 17.47, 35.11], [3.12, 15.55, 32.2], [11.88, 17.5, 29.76], [4.14, 16.62, 27.15]], "largest_force_eV_per_A": 0.05}, "notes_on_the_results": {"warnings": ["The joined cell has rearranged, moving an atom of Er in Er by 2.1 Å, and another search could end elsewhere.", "In the joined cell, through much of the slab of Er, some distances between neighbours have changed by about 0.3 Å beyond any strain, so it may no longer have the structure that is named."]}, "run_times": ["structure search with the learned potential PET-MAD and D3 (275 atoms): 892 s on 16 vCPUs (AMD EPYC).", "r²SCAN+rVV10 potentials and edges of a bulk crystal in our DFT code (40 atoms): 15 s on 16 vCPUs (AMD EPYC).", "HSE06 band edges of a bulk crystal in our DFT code (40 atoms): 206 s on 60 vCPUs (AMD EPYC).", "r²SCAN+rVV10 relaxation of a slab in our DFT code, 4 runs (275 atoms): 4,183 to 8,467 s each on 60 vCPUs (AMD EPYC, Intel Xeon).", "r²SCAN+rVV10 single point of a slab in our DFT code, 2 runs (275 atoms): 3,328 to 4,274 s each on 60 vCPUs (Intel Xeon).", "r²SCAN+rVV10 relaxation of a slab in our DFT code, 2 runs (200 atoms): 1,992 to 2,219 s each on 16 vCPUs (AMD EPYC).", "r²SCAN+rVV10 single point of a slab in our DFT code, 2 runs (200 atoms): 1,469 to 1,472 s each on 16 vCPUs (AMD EPYC).", "r²SCAN+rVV10 relaxation of a slab in our DFT code (75 atoms): 150 s on 16 vCPUs (AMD EPYC).", "r²SCAN+rVV10 single point of a slab in our DFT code (75 atoms): 127 s on 16 vCPUs (AMD EPYC)."]}